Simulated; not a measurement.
{"material": "P-3m1 ZrSe₂(0001) on R-3m MgAl₂Se₄(0001)", "family": "junctions of semiconductors and insulators", "design": {"substrate": "MgAl2Se4", "film": "ZrSe2", "fit": 1}, "method": "One abrupt interface between two stoichiometric slabs in vacuum, at 0 K, with the film strained to the substrate. Indices are on the axes of each space group's standard setting. Each crystal was relaxed beforehand in r²SCAN+rVV10 in VASP. The learned potential PET-MAD ranked its faces and endings, and with D3 chose the arrangement, and but for magnetic metals and some other magnets set the film's thinning and inner displacements and each slab's far face, which DFT holds as they are. r²SCAN+rVV10 in our DFT code (PAW, 480 eV, dipole correction) relaxed up to 6 Å on each side of the interface, and the same atoms of each slab alone, for up to three pairs of endings. The values are those of the pair with the highest work of separation less the cost of its two cuts, which is the potential's less what the bare slabs gain in DFT. Band edges are those of the unstrained bulk crystals in HSE06, plus any spin–orbit shift from r²SCAN in VASP, lined up by the atoms' potentials in each slab's middle, and followed to the interface along any field there.", "check_against_measurements": {"summary": "The valence offsets were compared with published measurements on 103 pairs, whatever face was measured, and the conduction offsets on 40, many of them derived from measured gaps. They were 0.91 and 0.93 eV off (root mean square). Half of the valence offsets were within 0.38 eV, but 19 missed by over 1 eV, and the worst by 3.9 eV. Sorted afterwards, those with a face that is said to be made neutral by a partly filled plane, or with a warning of a field, did no better than predicting no change, and those with a gap of over 6 eV were about 1.2 eV off. The work and the dipole are unchecked. About a fifth of the library was added after this comparison: most of its magnets, ordered alloys and semimetals, every crystal of over 24 atoms, and those with Pr, Nd or a noble gas.", "properties": {"valence offset": {"bar": "missed, with a mean error in a change of 0.92 eV, against a bar of 0.35 and 1.76 for predicting no change", "least_change_taken_as_resolved": "0.95 eV"}, "conduction offset": {"bar": "missed, with a mean error in a change of 0.70 eV, against a bar of 0.35 and 1.42 for predicting no change", "least_change_taken_as_resolved": "0.95 eV"}}}, "known_limit": "Our DFT code often warns that a k-mesh, which is shifted off Γ, lacks the crystal's symmetry. For 107 bulk crystals with that warning, the HSE06 gaps were within 0.1 eV of VASP's. Its effect on the slabs is untested.", "warnings": ["Nothing tests how far the two crystals would react in time, or whether this interface could be grown. Other faces, endings or oxygen contents can give very different values."], "substrate": {"formula": "MgAl2Se4", "space_group": "R-3m", "lattice_lengths_A": [3.874, 3.874, 38.571], "face": "(0001)", "cells_in_the_ending": 1, "outer_planes_before_relaxing": "Se, Al at 1.1 Å", "on_the_relaxed_bare_face": "each element's outermost atom lies at a depth of 0.0 Å for Se, 1.1 Å for Al and 4.8 Å for Mg", "hse06_gap_eV": 1.96, "r2scan_rvv10_gap_without_spin_orbit_coupling_eV": 1.75, "spin_orbit_coupling_included": true, "bare_ionisation_energy_eV": 5.38, "bare_electron_affinity_eV": 3.42}, "film": {"formula": "ZrSe2", "space_group": "P-3m1", "lattice_lengths_A": [3.796, 3.796, 6.192], "face": "(0001)", "cells_in_the_ending": 1, "outer_planes_before_relaxing": "Se, Zr at 1.6 Å", "on_the_relaxed_bare_face": "each element's outermost atom lies at a depth of 0.0 Å for Se and 1.5 Å for Zr", "note": "The lattice lengths are the unstrained crystal's, and the bare levels the strained film's.", "hse06_gap_eV": 0.85, "r2scan_rvv10_gap_without_spin_orbit_coupling_eV": 0.6, "spin_orbit_coupling_included": true, "bare_ionisation_energy_eV": 6.04, "bare_electron_affinity_eV": 5.2}, "fit": "1 cell of ZrSe₂(0001) on 1 of MgAl₂Se₄(0001), with [1-210] along [1-210], in 13.0 Å² and 26 atoms; the film is strained by +2.1% and +2.1% in the plane and −0.9% along its normal", "values": {"valence_offset_eV": -0.46, "conduction_offset_eV": -1.57, "work_of_separation_J_per_m2": 0.27, "shortest_distance_across_A": 3.87, "interface_dipole_eV": 0.2, "alignment": "staggered (type II), with the lower conduction edge in ZrSe₂ and the higher valence edge in MgAl₂Se₄"}, "standard_errors": {}, "definitions": {"valence_offset_eV": "The film's valence edge less the substrate's.", "conduction_offset_eV": "The film's conduction edge less the substrate's.", "work_of_separation_J_per_m2": "The energy to part the interface into two relaxed slabs, with the film still strained.", "shortest_distance_across_A": "The shortest distance between an atom of the substrate and one of the film.", "interface_dipole_eV": "How far joining raises the film's levels against the substrate's, from where a common vacuum level puts them."}, "search": ["the learned potential PET-MAD, with D3's dispersion, relaxed 32 placings, and has a work of separation of 0.30 J/m² for this one", "MgAl₂Se₄ ends, before relaxing and in one cell of its face, in Se, Al at 1.1 Å", "ZrSe₂ ends, before relaxing and in one cell of its face, in Se, Zr at 1.6 Å"], "other_endings": [], "bonding": "shortest distance across 3.87 Å (Se–Se, the film's atom first); contacts within 1.17 times their covalent radii and 0.7 Å of both atoms' shortest: none", "structure": {"cell_A": [[3.874, 0.0, 0.0], [-1.937, 3.355, 0.0], [0.0, 0.0, 60.48]], "symbols": "Se Al Se Mg Se Al Se Se Al Se Mg Se Al Se Se Zr Se Se Zr Se Se Zr Se Se Zr Se", "substrate_atoms": 14, "positions_from_the_learned_potential_A": [[1.94, 1.1, 6.78], [0.0, 2.22, 7.84], [0.0, 2.24, 10.12], [1.94, 1.12, 11.56], [1.94, 3.36, 12.99], [-0.0, 0.0, 15.27], [1.94, 1.12, 16.32], [1.94, 3.36, 19.64], [1.94, 1.12, 20.7], [1.94, 1.12, 22.98], [0.0, 0.0, 24.41], [0.0, 2.23, 25.84], [0.01, 2.23, 28.13], [-1.93, 3.35, 29.17], [-1.89, 3.34, 53.7], [1.99, 1.09, 52.18], [0.04, 2.22, 50.66], [-1.89, 3.34, 47.63], [1.98, 1.1, 46.1], [0.05, 2.22, 44.56], [-1.89, 3.34, 41.5], [1.98, 1.1, 39.96], [0.05, 2.22, 38.43], [-1.9, 3.35, 35.4], [1.97, 1.1, 33.89], [0.03, 2.23, 32.35]], "relaxed_positions_A": [[1.94, 1.1, 6.78], [0.0, 2.22, 7.84], [0.0, 2.24, 10.12], [1.94, 1.12, 11.56], [1.94, 3.36, 12.99], [0.0, 0.0, 15.27], [1.94, 1.12, 16.32], [1.94, 3.36, 19.64], [1.94, 1.12, 20.7], [1.94, 1.12, 22.98], [0.0, 0.0, 24.41], [0.0, 2.24, 25.85], [0.0, 2.24, 28.13], [-1.93, 3.35, 29.18], [-1.89, 3.34, 53.73], [1.98, 1.09, 52.2], [0.04, 2.22, 50.68], [-1.9, 3.34, 47.66], [1.98, 1.1, 46.12], [0.04, 2.22, 44.59], [-1.9, 3.34, 41.52], [1.98, 1.1, 39.99], [0.04, 2.22, 38.45], [-1.9, 3.34, 35.41], [1.97, 1.1, 33.88], [0.03, 2.22, 32.35]], "largest_force_eV_per_A": 0.015}, "run_times": ["structure search with the learned potential PET-MAD and D3 (26 atoms): 62 s on 16 vCPUs (AMD EPYC).", "r²SCAN+rVV10 potentials and edges of a bulk crystal in our DFT code, 2 runs (3 to 7 atoms): 6 to 10 s each on 16 vCPUs (AMD EPYC).", "HSE06 band edges of a bulk crystal in our DFT code, 2 runs (3 to 7 atoms): 7 to 10 s each on 16 vCPUs (AMD EPYC).", "r²SCAN+rVV10 relaxation of a slab in our DFT code, 3 runs (12 to 26 atoms): 14 to 55 s each on 16 vCPUs (AMD EPYC).", "r²SCAN+rVV10 single point of a slab in our DFT code, 3 runs (12 to 26 atoms): 14 to 31 s each on 16 vCPUs (AMD EPYC, Intel Xeon)."]}